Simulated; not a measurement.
{"material": "amorphous Si₅₆Y₄₄ oxynitride with 27% N", "family": "silicate, aluminate and oxynitride glasses", "design": {"Al": 0, "Mg": 0, "Sr": 0, "La": 0, "Y": 44, "Sc": 0, "Ta": 0, "Ti": 0, "nitrogen": 27}, "nominal_atomic_percent": {"Si": 21.8, "Y": 17.13, "O": 44.58, "N": 16.49}, "method": "One small cell of this glass, which a learned potential quenched from the melt. r²SCAN in the DFT code relaxed the atoms without spin, in a cell whose volume the potential had set, and HSE06 was run on the result. A gap lies between a cell's highest filled and lowest empty levels at Γ, so tail and defect states count. The formation energy is from the elements' crystals and O₂ and N₂ molecules, with no correction. The quench is many orders of magnitude faster than any real melt's, and the glass has no hydrogen or pores, so a deposited film may be denser or lighter. This composition may crystallise, unmix or lose nitrogen when it is really melted.", "check_against_measurements": "None of these values has been checked against measurements.", "atoms_in_the_cell": {"N": 14, "O": 36, "Si": 18, "Y": 14}, "shows_crystalline_order": false, "formation_energy_ev_per_atom": -2.758, "r2scan_gap_ev": 3.66, "hse06_gap_ev": 4.551, "relaxation": {"converged": true, "steps": 15, "energy_change_ev": -0.193, "largest_force_left_ev_per_angstrom": 0.034}, "structure_from_the_learned_potential": {"cubic_cell_side_angstrom": 10.234, "positions_angstrom": {"N": [[8.54, 2.375, 8.664], [9.3, 3.068, 6.029], [0.393, 2.262, 0.62], [4.117, 4.213, 5.278], [1.819, 8.785, 6.795], [3.302, 7.183, 8.679], [8.332, 5.646, 8.671], [6.91, 4.809, 4.964], [9.44, 4.862, 3.809], [1.158, 0.336, 8.937], [7.736, 1.74, 0.781], [7.578, 1.17, 3.491], [0.823, 6.146, 7.89], [0.867, 3.081, 8.309]], "O": [[5.361, 4.948, 2.996], [5.141, 2.152, 2.66], [1.753, 4.968, 10.123], [6.973, 6.1, 0.832], [4.19, 6.192, 1.204], [5.037, 6.847, 4.626], [9.196, 8.14, 7.972], [4.815, 9.188, 7.3], [9.453, 7.049, 0.536], [8.768, 6.253, 6.157], [0.085, 0.839, 6.735], [5.772, 1.444, 9.013], [2.91, 4.476, 7.652], [8.862, 4.275, 0.727], [5.698, 9.415, 4.372], [3.071, 2.125, 9.613], [0.823, 9.529, 3.754], [5.937, 7.687, 8.897], [7.915, 7.139, 3.699], [2.734, 0.796, 2.404], [4.089, 9.304, 10.082], [5.16, 3.852, 0.674], [1.269, 8.947, 1.316], [2.8, 6.559, 6.085], [8.838, 9.576, 1.785], [5.401, 1.592, 5.44], [6.214, 9.797, 1.631], [5.649, 4.087, 7.944], [0.65, 2.596, 3.863], [7.821, 10.035, 9.095], [7.679, 0.124, 5.867], [1.412, 4.444, 5.471], [2.694, 1.111, 6.545], [1.246, 6.326, 2.288], [3.287, 8.577, 3.092], [2.999, 3.904, 2.407]], "Si": [[7.321, 1.299, 9.343], [4.462, 8.457, 8.758], [8.248, 5.79, 4.594], [6.498, 0.564, 4.772], [2.056, 9.58, 2.642], [8.4, 5.854, 0.122], [2.833, 4.92, 6.043], [7.585, 0.377, 1.957], [5.314, 5.24, 4.649], [9.854, 2.317, 7.434], [0.053, 3.8, 4.845], [2.114, 7.288, 7.454], [4.285, 4.642, 1.781], [1.573, 0.13, 7.294], [9.103, 2.704, 0.128], [1.506, 4.66, 8.562], [9.392, 6.557, 7.697], [1.454, 1.891, 9.552]], "Y": [[2.344, 7.116, 0.6], [5.793, 7.806, 2.681], [7.154, 8.86, 7.398], [9.602, 0.846, 4.59], [4.32, 2.372, 7.565], [3.526, 2.264, 4.016], [9.79, 9.283, 9.92], [0.848, 4.214, 1.993], [4.465, 1.077, 0.811], [6.916, 3.323, 2.574], [9.891, 7.677, 2.699], [3.768, 8.594, 5.33], [5.398, 5.616, 9.452], [7.55, 4.198, 7.075]]}}, "structure_relaxed_by_dft": {"cubic_cell_side_angstrom": 10.234, "positions_angstrom": {"N": [[8.548, 2.373, 8.656], [9.294, 3.199, 6.051], [0.422, 2.139, 0.577], [4.183, 4.246, 5.291], [1.708, 8.759, 6.65], [3.155, 7.27, 8.59], [8.295, 5.587, 8.733], [6.953, 4.836, 4.881], [9.599, 5.286, 4.022], [1.203, 0.286, 8.85], [7.759, 1.755, 0.782], [7.562, 1.227, 3.521], [0.733, 6.067, 7.763], [0.877, 3.037, 8.284]], "O": [[5.32, 5.016, 2.992], [5.168, 2.127, 2.727], [1.714, 4.954, 10.058], [7.041, 5.909, 0.933], [4.171, 6.089, 1.089], [5.091, 6.899, 4.733], [9.221, 8.124, 8.137], [4.809, 9.211, 7.314], [9.459, 7.012, 0.601], [8.462, 6.48, 6.293], [0.096, 0.901, 6.646], [5.764, 1.402, 9.057], [2.889, 4.47, 7.61], [8.99, 4.226, 0.758], [5.576, 9.576, 4.371], [3.084, 2.09, 9.605], [0.885, 9.512, 3.765], [5.866, 7.611, 8.859], [7.847, 7.299, 3.737], [2.783, 0.773, 2.471], [4.102, 9.238, 10.106], [5.213, 3.769, 0.758], [1.302, 8.93, 1.323], [2.698, 6.524, 5.99], [8.905, 9.669, 1.887], [5.511, 1.689, 5.568], [6.258, 9.838, 1.644], [5.64, 4.028, 7.998], [0.27, 2.741, 3.683], [7.847, 10.033, 9.103], [7.677, 0.061, 5.85], [1.547, 4.169, 5.346], [2.733, 1.012, 6.413], [1.321, 6.26, 2.224], [3.324, 8.522, 3.048], [3.025, 3.836, 2.412]], "Si": [[7.329, 1.302, 9.352], [4.414, 8.43, 8.73], [8.196, 5.979, 4.659], [6.513, 0.626, 4.814], [2.094, 9.55, 2.642], [8.46, 5.788, 0.179], [2.839, 4.892, 6.001], [7.62, 0.424, 1.995], [5.337, 5.282, 4.644], [9.848, 2.346, 7.389], [10.233, 3.921, 4.827], [1.989, 7.268, 7.36], [4.281, 4.609, 1.782], [1.544, 0.107, 7.188], [9.148, 2.662, 0.111], [1.474, 4.63, 8.498], [9.318, 6.554, 7.77], [1.468, 1.836, 9.488]], "Y": [[2.376, 7.121, 0.554], [5.746, 7.964, 2.786], [7.175, 8.803, 7.427], [9.618, 0.837, 4.49], [4.333, 2.317, 7.59], [3.62, 2.25, 4.099], [9.834, 9.331, 9.999], [0.924, 4.171, 1.908], [4.462, 1.033, 0.83], [6.875, 3.378, 2.525], [9.981, 7.555, 2.772], [3.714, 8.609, 5.384], [5.527, 5.546, 9.516], [7.486, 4.195, 7.037]]}}, "run_times": ["a learned potential's quench at 7 K/ps in LAMMPS, 4 melts to a run, 4 runs (398 to 401 atoms): 3,774 to 4,064 s each on 4 vCPUs (AMD EPYC).", "a learned potential's quench of 6 small cells in LAMMPS (77 atoms): 192 s on 4 vCPUs (AMD EPYC).", "r²SCAN relaxation, 6 runs (77 to 82 atoms): 32 to 206 s each on 16 vCPUs (Intel Xeon).", "r²SCAN single point, 6 runs (77 to 82 atoms): 10 to 16 s each on 16 vCPUs (Intel Xeon).", "HSE06 single point, 6 runs (77 to 82 atoms): 18 to 51 s each on 16 vCPUs (Intel Xeon)."]}